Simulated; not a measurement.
{"formula": "LaZnIn3", "space_group": "I4mm", "property": "plasma frequency and Fermi velocity", "method": {"name": "r²SCAN", "program": "The DFT code and BoltzTraP2 26.3.1", "known_error": "In our tests on 28 metals, its plasma frequencies missed the measured ones by 13% in the median and were mostly too high, most of all in the magnets Fe and FeSn, at 1.7 and 2.6 times the measured."}, "notes": ["BoltzTraP2 interpolated the bands from 7119 irreducible k-points. The sums over the Fermi surface are at 300 K, without spin–orbit coupling. The plasma frequency is Drude's, unscreened. All electrons are taken to have one mean free path λ, which isn't calculated. Correlations that make electrons heavier are left out."], "values": {"plasma_frequency_eV": 3.41, "rms_fermi_velocity_1e5_m_per_s": 7.37, "resistivity_times_mean_free_path_1e-16_ohm_m2": 33.1, "lowest_plasma_frequency_eV": 2.2, "highest_plasma_frequency_eV": 3.87, "resistivity_times_mean_free_path_along_best_axis_1e-16_ohm_m2": 26.8, "resistivity_times_mean_free_path_along_worst_axis_1e-16_ohm_m2": 62.9}, "structure": {"cell": {"a": 4.652, "c": 11.523}, "sites": [["La", "2a", 0, 0, 0], ["Zn", "2a", 0, 0, 0.3833], ["In", "2a", 0, 0, 0.6045], ["In", "4b", 0, 0.5, 0.2603]], "relaxed_in": "r²SCAN", "starting_structure": "a guess, made by putting other elements into a known structure and scaling its cell"}, "ground_state": {"method": "r²SCAN", "program": "dft", "energy_above_hull_meV_per_atom": 30, "magnetic_order": "none"}, "notes_on_the_results": {"notes": ["The plasma frequency is 3.87 eV in the ab plane and 2.20 along c, with a root mean square of 3.41. On their own k-mesh, these sums have 0.20 states per eV and atom at the Fermi level.", "The resistivity times λ is 26.8 × 10⁻¹⁶ Ω m² in the ab plane and 62.9 along c, with a harmonic mean of 33.1."]}, "run_times": {"this_property": ["r²SCAN single point with band energies, 7 runs (5 atoms, 400 k-points): from 14 s (bands at 65 k-points) to 32 s (bands at 320 k-points) on 4 vCPUs (AMD EPYC), summing to 3.0 min.", "r²SCAN single point with band energies, 5 runs (5 atoms, 400 k-points): from 11 s (bands at 387 k-points) to 46 s (bands at 3,559 k-points) on 16 vCPUs (AMD EPYC), summing to 2.4 min.", "BoltzTraP2, band interpolation and Boltzmann transport, 5 runs (5 atoms, 4 bands): from 7 s (65 irreducible k-points) to 74 s (2,616 irreducible k-points) on 4 vCPUs (AMD EPYC), summing to 1.9 min.", "BoltzTraP2, band interpolation and Boltzmann transport (5 atoms, 4 bands, 7,119 irreducible k-points): 5.1 min on 32 vCPUs (AMD EPYC).", "Together these used 3.7 vCPU-hours."]}}